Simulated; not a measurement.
{"series": "Wet etching by HF₂⁻, with 3 further water molecules: SiF–NHSiH₃, with F or NHSiH₃ on the centre", "what_changes": "the number of NHSiH₃ groups on the centre", "about": "These values are gathered from the members' own records, and the series may have further members that aren't given here. A pair of members is compared in the methods that have both. The methods disagree on it if two put it in opposite orders, each by more than any stated margin, and it's otherwise too close to tell if one is within that margin. Signs are counted likewise. A percentage is null where the mean size is within the margin. Agreement between methods doesn't show that they're right.", "quantities": [{"quantity": "the free-energy barrier at 25 °C, in kJ/mol, as the largest rise from the separate reactants, their complex or an intermediate", "methods_and_checks": ["Each cluster is a free molecule, whose name gives the bond that breaks after a dash, or as atoms 1 and 2 of its SMILES, and one step's rate isn't a film's etch rate. The functionals' values are def2-TZVPD single points by PySCF 2.15.1, in SMD water unless another continuum is named, on B3LYP-D4's structures, which a learned potential proposed, and with B3LYP-D4's vibrations. Any CCSD(T) is Psi4 1.11's DLPNO, with MP2's correction to the basis limit and ωB97M-V's solvation. The separate reactants are the cluster alone, and the etchant with its waters, each at 1 mol/L but for water, which is pure. Every method's barrier is along the path whose top is the lowest found by ωB97M-V, though it may start from a minimum beside that path, and every method's highest free energy is on that same path, which needn't be the lowest by the other methods. These calculations missed their check against measurements. ωB97M-V's barriers are 13 kJ/mol (17%) off on average for molecules in water, and order 49 of 53 clearly different pairs rightly, but its differences are about as far off as the measured ones are large. Against films' etch rates it's 27 kJ/mol (30%) off for Si, Ge and their compounds, and 44 (54%) too low for metals' oxides. It orders only 24 of 35 clear pairs of films rightly, and wrongly makes nitride faster than silica in dilute HF, and Ge slower than Si in H₂O₂."], "members": [{"member": "SiF₃–NHSiH₃", "note": "Associative. Its record lists a doubt.", "ωB97M-V": 33.2, "PBE0-D3(BJ)": 33.0, "r²SCAN-D4": 28.5, "LC-ωPBE-D3(BJ)": 37.3, "CCSD(T)": 39.1, "ωB97M-V in C-PCM": 34.3}, {"member": "Si(NHSiH₃)F₂–NHSiH₃", "note": "Associative.", "ωB97M-V": 38.5, "PBE0-D3(BJ)": 41.0, "r²SCAN-D4": 32.6, "LC-ωPBE-D3(BJ)": 45.2, "ωB97M-V in C-PCM": 40.0}, {"member": "Si(NHSiH₃)₂F–NHSiH₃", "note": "Associative.", "ωB97M-V": 47.2, "PBE0-D3(BJ)": 52.2, "r²SCAN-D4": 38.2, "LC-ωPBE-D3(BJ)": 58.1, "CCSD(T)": 56.5, "ωB97M-V in C-PCM": 48.5}], "agreement": {"margin": 4.0, "all methods": {"on_each_member's_sign": {"agree": 3, "disagree": 0}, "on_each_pair's_order": {"agree": 3, "disagree": 0}}, "PBE0-D3(BJ) against ωB97M-V": {"on_each_member's_sign": {"agree": 3, "disagree": 0}, "on_each_pair's_order": {"agree": 3, "disagree": 0}, "mean_difference": 2.43, "mean_absolute_difference_as_percent_of_the_mean_size": 6.5, "mean_absolute_difference_in_changes_between_members_as_percent_of_their_mean_size": 37.1}, "r²SCAN-D4 against ωB97M-V": {"on_each_member's_sign": {"agree": 3, "disagree": 0}, "on_each_pair's_order": {"agree": 3, "disagree": 0}, "mean_difference": -6.53, "mean_absolute_difference_as_percent_of_the_mean_size": 16.5, "mean_absolute_difference_in_changes_between_members_as_percent_of_their_mean_size": 30.7}, "LC-ωPBE-D3(BJ) against ωB97M-V": {"on_each_member's_sign": {"agree": 3, "disagree": 0}, "on_each_pair's_order": {"agree": 3, "disagree": 0}, "mean_difference": 7.23, "mean_absolute_difference_as_percent_of_the_mean_size": 18.3, "mean_absolute_difference_in_changes_between_members_as_percent_of_their_mean_size": 48.6}, "ωB97M-V in C-PCM against ωB97M-V": {"on_each_member's_sign": {"agree": 3, "disagree": 0}, "on_each_pair's_order": {"agree": 3, "disagree": 0}, "mean_difference": 1.3, "mean_absolute_difference_as_percent_of_the_mean_size": 3.3, "mean_absolute_difference_in_changes_between_members_as_percent_of_their_mean_size": 2.9}, "CCSD(T) against ωB97M-V": {"on_each_member's_sign": {"agree": 2, "disagree": 0}, "on_each_pair's_order": {"agree": 1, "disagree": 0}, "mean_difference": 7.6, "mean_absolute_difference_as_percent_of_the_mean_size": 18.9, "mean_absolute_difference_in_changes_between_members_as_percent_of_their_mean_size": 24.3}}}, {"quantity": "the path's highest free energy above the separate reactants at 25 °C, in kJ/mol", "methods_and_checks": ["Each cluster is a free molecule, whose name gives the bond that breaks after a dash, or as atoms 1 and 2 of its SMILES, and one step's rate isn't a film's etch rate. The functionals' values are def2-TZVPD single points by PySCF 2.15.1, in SMD water unless another continuum is named, on B3LYP-D4's structures, which a learned potential proposed, and with B3LYP-D4's vibrations. Any CCSD(T) is Psi4 1.11's DLPNO, with MP2's correction to the basis limit and ωB97M-V's solvation. The separate reactants are the cluster alone, and the etchant with its waters, each at 1 mol/L but for water, which is pure. Every method's barrier is along the path whose top is the lowest found by ωB97M-V, though it may start from a minimum beside that path, and every method's highest free energy is on that same path, which needn't be the lowest by the other methods. These calculations missed their check against measurements. ωB97M-V's barriers are 13 kJ/mol (17%) off on average for molecules in water, and order 49 of 53 clearly different pairs rightly, but its differences are about as far off as the measured ones are large. Against films' etch rates it's 27 kJ/mol (30%) off for Si, Ge and their compounds, and 44 (54%) too low for metals' oxides. It orders only 24 of 35 clear pairs of films rightly, and wrongly makes nitride faster than silica in dilute HF, and Ge slower than Si in H₂O₂."], "members": [{"member": "SiF₃–NHSiH₃", "ωB97M-V": 33.2, "PBE0-D3(BJ)": 33.0, "r²SCAN-D4": 27.9, "LC-ωPBE-D3(BJ)": 37.3, "CCSD(T)": 39.1, "ωB97M-V in C-PCM": 34.3}, {"member": "Si(NHSiH₃)F₂–NHSiH₃", "ωB97M-V": 38.5, "PBE0-D3(BJ)": 41.0, "r²SCAN-D4": 32.6, "LC-ωPBE-D3(BJ)": 45.2, "ωB97M-V in C-PCM": 40.0}, {"member": "Si(NHSiH₃)₂F–NHSiH₃", "ωB97M-V": 47.2, "PBE0-D3(BJ)": 52.2, "r²SCAN-D4": 38.2, "LC-ωPBE-D3(BJ)": 58.1, "CCSD(T)": 56.5, "ωB97M-V in C-PCM": 48.5}], "agreement": {"margin": 4.0, "all methods": {"on_each_member's_sign": {"agree": 3, "disagree": 0}, "on_each_pair's_order": {"agree": 3, "disagree": 0}}, "PBE0-D3(BJ) against ωB97M-V": {"on_each_member's_sign": {"agree": 3, "disagree": 0}, "on_each_pair's_order": {"agree": 3, "disagree": 0}, "mean_difference": 2.43, "mean_absolute_difference_as_percent_of_the_mean_size": 6.5, "mean_absolute_difference_in_changes_between_members_as_percent_of_their_mean_size": 37.1}, "r²SCAN-D4 against ωB97M-V": {"on_each_member's_sign": {"agree": 3, "disagree": 0}, "on_each_pair's_order": {"agree": 3, "disagree": 0}, "mean_difference": -6.73, "mean_absolute_difference_as_percent_of_the_mean_size": 17.0, "mean_absolute_difference_in_changes_between_members_as_percent_of_their_mean_size": 26.4}, "LC-ωPBE-D3(BJ) against ωB97M-V": {"on_each_member's_sign": {"agree": 3, "disagree": 0}, "on_each_pair's_order": {"agree": 3, "disagree": 0}, "mean_difference": 7.23, "mean_absolute_difference_as_percent_of_the_mean_size": 18.3, "mean_absolute_difference_in_changes_between_members_as_percent_of_their_mean_size": 48.6}, "ωB97M-V in C-PCM against ωB97M-V": {"on_each_member's_sign": {"agree": 3, "disagree": 0}, "on_each_pair's_order": {"agree": 3, "disagree": 0}, "mean_difference": 1.3, "mean_absolute_difference_as_percent_of_the_mean_size": 3.3, "mean_absolute_difference_in_changes_between_members_as_percent_of_their_mean_size": 2.9}, "CCSD(T) against ωB97M-V": {"on_each_member's_sign": {"agree": 2, "disagree": 0}, "on_each_pair's_order": {"agree": 1, "disagree": 0}, "mean_difference": 7.6, "mean_absolute_difference_as_percent_of_the_mean_size": 18.9, "mean_absolute_difference_in_changes_between_members_as_percent_of_their_mean_size": 24.3}}}]}